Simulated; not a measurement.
{"property": "how strain changes a point defect's energies", "host": "zinc-blende GaAs", "formula": "GaAs", "defect": "C on a site of As paired with an interstitial Li", "symbol": "C_As–Li_i", "method": "Plane-wave PAW DFT, in a supercell of 256 sites with one k-point away from Γ, Gaussian smearing of 0.01 eV and no symmetry, at 0 K and without vibrations, dispersion or spin–orbit coupling. Each charge starts from its own lowest site, structure and spin, which a search of many sites, rebonded shapes and random moves had found in r²SCAN and HSE06, without strain and with an older build. HSE06 relaxed the atoms to 0.005 eV/Å without strain, and to 0.01 at each strain of the series. DD-r²SCAN and r²SCAN each moved the atoms again, without strain. Each method has its own lattice and elastic constants, and its cutoff's middle is 390 eV in HSE06, 450 eV in DD-r²SCAN and 450 eV in r²SCAN. DD-r²SCAN is a dielectric-dependent global hybrid on r²SCAN, whose 8.6% of exact exchange is the inverse of r²SCAN's optical permittivity. G₀W₀ gives only the slope of the host's gap, on r²SCAN's orbitals and lattice and among 6×6×6 k-points, and warned that its gap or screening isn't converged. Each relaxed cell was searched for lower electronic states. A strained one starts from the unstrained structure and magnetic order, so another form may come lower under strain. Dipoles come from the stress less the perfect supercell's, averaged over the defect's own symmetry.", "known_error": "Against measurements, and as a share of their mean size, HSE06 missed the volumes of 12 dopants in Si, Ge, GaAs and diamond by 20% on average, the pressure shifts of 16 levels in Si, Ge, GaAs and InP by 19%, and the traceless dipoles of 6 defects in Si and diamond by 26%, with every clear sign right. Most of those levels' shifts are largely the band's own. No other host was checked, and so no oxide or nitride.", "definitions": "Strain and stress are positive in tension. The conventional cell's a lies along x and its b in the plane of x and y, and tensors are listed as xx, yy, zz, yz, xz and xy. The elastic dipole is minus the formation energy's slope in the strain, with the atoms' chemical potentials fixed. The relaxation volume is that energy's slope in the pressure, where 1 Å³ is 6.24 meV/GPa. It's the crystal's change of volume at a fixed number of sites. An atom's listed neighbours are only its nearest, and may leave out bonds that are over about a tenth longer. Under biaxial strain the crystal is a film on the named plane with a free face, and under uniaxial stress a bar along the named direction with free sides, both by linear elasticity. Slopes are for the printed orientation under each equivalent plane or direction. The series takes at each sign the one that lowers the energy most, as if the defect could turn.", "notes": [], "host_crystal": {"space_group": "F-43m", "a_b_c_Å": {"HSE06": [5.684, 5.684, 5.684], "DD-r²SCAN": [5.658, 5.658, 5.658], "r²SCAN": [5.668, 5.668, 5.668]}, "volume_per_atom_Å3": {"HSE06": 22.95, "DD-r²SCAN": 22.64, "r²SCAN": 22.76}, "bulk_modulus_GPa": {"HSE06": 72, "DD-r²SCAN": 75, "r²SCAN": 72}, "elastic_constants_in_HSE06_GPa": {"C11": 117, "C12": 50, "C44": 60}, "band_gap_eV": {"HSE06": 1.28, "DD-r²SCAN": 1.4, "r²SCAN": 0.96}, "gap_under_pressure_meV_per_GPa": {"HSE06": 117.0, "DD-r²SCAN": 113.9, "r²SCAN": 110.7, "G₀W₀": 123.9}}, "states": [{"charge": 0, "net_spin_μB": 0, "structure_in_HSE06": {"point_group_within_0.04_Å": "3m", "in_words": "One C has 4 Ga at 2.08 to 2.10 Å and 1 Li at 2.20 Å, and lies on a site of As, which in the perfect crystal has 4 neighbours at a mean 2.46 Å. One Li lies between the sites, with 1 C at 2.20 Å, 3 As at 2.50 Å and 3 Ga at 2.62 Å. The host's other largest moves are Ga by 0.44 Å, Ga by 0.36 Å, Ga by 0.36 Å and Ga by 0.36 Å.", "nearest_atoms_Å": ["Li -0.64 -0.64 -0.64", "C 0.64 0.64 0.64", "Ga 1.84 1.84 1.84", "Ga 1.98 -0.51 -0.50", "Ga -0.51 1.98 -0.50", "Ga -0.51 -0.51 1.98", "As 0.72 -2.12 -2.12", "As -2.12 0.72 -2.12", "As -2.12 -2.12 0.72"]}, "Bader_charges_and_volumes_in_HSE06": "C -1.57 e and 17.5 Å³; Li +0.86 e and 3.1 Å³; the perfect host's As -0.82 e and 29.4 Å³; the perfect host's Ga +0.82 e and 16.5 Å³", "elastic_dipole_eV": {"HSE06": [-9.1, -9.1, -9.1, -0.3, -0.3, -0.3], "DD-r²SCAN": [-8.9, -8.9, -8.9, -0.3, -0.3, -0.3], "r²SCAN": [-8.6, -8.6, -8.6, -0.3, -0.3, -0.3]}, "relaxation_volume_Å3": {"HSE06": -20.2, "DD-r²SCAN": -19.0, "r²SCAN": -19.1}, "slopes_of_the_formation_energy": {"meV_per_%_of_biaxial_strain": {"(0 0 1), (0 1 0), (1 0 0)": {"HSE06": 104, "DD-r²SCAN": 102, "r²SCAN": 99}}, "meV_per_%_of_strain_under_uniaxial_stress": {"[1 1 0], [0 1 1], [1 0 1]": {"HSE06": 54, "DD-r²SCAN": 53, "r²SCAN": 51}, "[1 -1 0], [1 0 -1], [0 1 -1]": {"HSE06": 48, "DD-r²SCAN": 47, "r²SCAN": 46}}}}], "agreement_of_the_methods": "Each of the defect's volumes and slopes has 3 methods. Of the 4 that aren't close to zero, they agree on every sign, and their range is a median 5% of the largest size.", "series_in_HSE06": {"hydrostatic_pressure": {"volume_change_%": [-1.5, 0.0, 1.5], "pressure_GPa": [1.12, 0.0, -1.04], "band_gap_eV": [1.413, 1.285, 1.158], "charge_0": {"change_in_formation_energy_meV": [-139, 0, 133], "mean_distance_from_C_to_its_4_nearest_Ga_Å": [2.083, 2.093, 2.103], "mean_distance_from_Li_to_its_1_nearest_C_Å": [2.191, 2.202, 2.213]}}, "biaxial_strain_on_(0 0 1)_unless_another_is_named": {"strain_%": [-2.0, -1.0, 0.0, 1.0, 2.0], "stress_GPa": [-2.67, -1.29, 0.0, 1.2, 2.32], "volume_change_per_unit_strain": 1.15, "band_gap_eV": [1.392, 1.342, 1.285, 1.114, 0.947], "charge_0": {"change_in_formation_energy_meV": [-212, -105, 0, 104, 206], "mean_distance_from_C_to_its_4_nearest_Ga_Å": [2.077, 2.085, 2.093, 2.101, 2.109], "mean_distance_from_Li_to_its_1_nearest_C_Å": [2.185, 2.193, 2.202, 2.209, 2.216]}}, "uniaxial_stress_along_[1 1 0]_unless_another_is_named": {"strain_%": [-1.0, 0.0, 1.0], "stress_GPa": [-1.25, 0.0, 1.19], "volume_change_per_unit_strain": 0.56, "band_gap_eV": [1.27, 1.285, 1.2], "charge_0": {"direction": ["[1 1 0]", null, "[1 -1 0]"], "change_in_formation_energy_meV": [-55, 0, 48], "mean_distance_from_C_to_its_4_nearest_Ga_Å": [2.09, 2.093, 2.097], "mean_distance_from_Li_to_its_1_nearest_C_Å": [2.194, 2.202, 2.201]}}}, "run_times": ["HSE06 relaxation and search for lower states of the perfect supercell, in the DFT code (256 atoms): 90 s on one H200.", "HSE06 relaxation and search for lower states, in the DFT code (257 atoms): 99 s on one H100.", "HSE06 relaxations and searches for lower states under strain of the perfect supercell, in the DFT code, 4 runs (256 atoms): 169 to 311 s each on one H200.", "HSE06 relaxations and searches for lower states under strain, in the DFT code (257 atoms): 724 s on one H100.", "DD-r²SCAN relaxation and search for lower states of the perfect supercell, in the DFT code (256 atoms): 122 s on one H200.", "DD-r²SCAN relaxation and search for lower states, in the DFT code (257 atoms): 128 s on one H100.", "r²SCAN relaxation and search for lower states of the perfect supercell, in the DFT code (256 atoms): 281 s on 32 vCPUs (AMD EPYC).", "r²SCAN relaxation and search for lower states, in the DFT code (257 atoms): 520 s on 32 vCPUs (AMD EPYC 9755)."]}